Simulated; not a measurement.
{"material": "P6₃/mmc Sc₂O₂S(0001) on R-3m AgScO₂(0001)", "family": "junctions of semiconductors and insulators", "design": {"substrate": "AgScO2", "film": "Sc2O2S", "fit": 1}, "method": "One abrupt interface between two stoichiometric slabs in vacuum, at 0 K, with the film strained to the substrate. Each crystal was relaxed beforehand in r²SCAN+rVV10 in VASP. The learned potential PET-MAD ranked its faces and endings, and with D3 chose the arrangement, and but for a ferromagnet set the film's thinning and inner displacements and each slab's far face, which DFT holds as they are. r²SCAN+rVV10 in our DFT code (PAW, 480 eV, dipole correction) relaxed up to 6 Å on each side of the interface, and the same atoms of each slab alone, for up to three pairs of endings. The values are those of the pair with the highest work of separation less what its two cuts cost in the potential. Band edges are those of the unstrained bulk crystals in HSE06, plus any spin–orbit shift from r²SCAN in VASP, lined up by the atoms' potentials in each slab's middle, and followed to the interface along any field there.", "check_against_measurements": {"summary": "The valence offsets were compared with published measurements on 103 pairs, whatever face was measured, and the conduction offsets on 40, many of them derived from measured gaps. They were 0.91 and 0.93 eV off (root mean square). Half of the valence offsets were within 0.38 eV, but 19 missed by over 1 eV, and the worst by 3.9 eV. Sorted afterwards, those with a face that is said to be made neutral by a partly filled plane, or with a warning of a field, did no better than predicting no change, and those with a gap of over 6 eV were about 1.2 eV off. The work and the dipole are unchecked. About a fifth of the library was added after this comparison: most of its magnets, ordered alloys and semimetals, every crystal of over 24 atoms, and those with Pr, Nd or a noble gas.", "properties": {"valence offset": {"bar": "missed, with a mean error in a change of 0.92 eV, against a bar of 0.35 and 1.76 for predicting no change", "least_change_taken_as_resolved": "0.95 eV"}, "conduction offset": {"bar": "missed, with a mean error in a change of 0.70 eV, against a bar of 0.35 and 1.42 for predicting no change", "least_change_taken_as_resolved": "0.95 eV"}}}, "known_limit": "Our DFT code often warns that a k-mesh, which is shifted off Γ, lacks the crystal's symmetry. For 107 bulk crystals with that warning, the HSE06 gaps were within 0.1 eV of VASP's. Its effect on the slabs is untested.", "warnings": ["Nothing tests whether the two crystals would react, or whether this interface could be grown. Other faces, endings or oxygen contents can give very different values."], "caution": "Some of these results are doubtful; see the notes after them.", "substrate": {"formula": "AgScO2", "space_group": "R-3m", "lattice_lengths_A": [3.199, 3.199, 18.572], "face": "(0001)", "cells_in_the_ending": 2, "outer_planes_before_relaxing": "Ag, O₂ at 2.1 Å", "hse06_gap_eV": 3.52, "spin_orbit_coupling_included": true, "bare_ionisation_energy_eV": 4.56, "bare_electron_affinity_eV": 1.04}, "film": {"formula": "Sc2O2S", "space_group": "P6_3/mmc", "lattice_lengths_A": [3.527, 3.527, 12.538], "face": "(0001)", "cells_in_the_ending": 1, "outer_planes_before_relaxing": "O, Sc at 0.5 Å, S at 2.3 Å", "hse06_gap_eV": 3.24, "spin_orbit_coupling_included": false, "bare_ionisation_energy_eV": 5.84, "bare_electron_affinity_eV": 2.6}, "fit": "3 cells of Sc₂O₂S(0001) on 4 of AgScO₂(0001), with [01-10] along [1-210], in 35.5 Å² and 93 atoms; the film is strained by +4.7% and +4.7% in the plane and −3.2% along its normal", "values": {"valence_offset_eV": -1.81, "conduction_offset_eV": -2.09, "work_of_separation_J_per_m2": 0.99, "shortest_distance_across_A": 2.03, "interface_dipole_eV": -0.52, "alignment": "staggered (type II), with the lower conduction edge in Sc₂O₂S and the higher valence edge in AgScO₂"}, "standard_errors": {}, "definitions": {"valence_offset_eV": "The film's valence edge less the substrate's.", "conduction_offset_eV": "The film's conduction edge less the substrate's.", "work_of_separation_J_per_m2": "The energy to part the interface into two relaxed slabs, with the film still strained.", "shortest_distance_across_A": "The shortest distance between an atom of the substrate and one of the film.", "interface_dipole_eV": "How far joining raises the film's levels against the substrate's, from where a common vacuum level puts them."}, "search": ["the learned potential PET-MAD, with D3's dispersion, relaxed 32 placings, and has a work of separation of 1.07 J/m² for this one", "AgScO₂(0001) is made neutral by a partly filled outer plane, and ends, before relaxing and in 2 cells of its face, in Ag, O₂ at 2.1 Å", "Sc₂O₂S ends, before relaxing and in one cell of its face, in O, Sc at 0.5 Å, S at 2.3 Å"], "other_endings": [], "bonding": "shortest distance across 2.03 Å (O–Ag, the film's atom first); contacts within 1.17 times their covalent radii and 0.7 Å of both atoms' shortest: O–Ag 5.6 per nm² at 2.03–2.24 Å, Sc–Ag 2.8 per nm² at 2.89 Å", "structure": {"cell_A": [[-6.399, 0.0, 0.0], [3.199, -5.541, 0.0], [0.0, 0.0, 50.4]], "symbols": "Ag O O Sc Sc O O Ag Ag O O Sc Sc O O Ag Ag O O Sc Sc O O Ag Ag O O Sc Sc O O Ag Ag O O Sc Sc O O Ag Ag O O Sc Sc O O Ag O Sc S Sc O O Sc S Sc O O Sc S Sc O O Sc S Sc O O Sc S Sc O O Sc S Sc O O Sc S Sc O O Sc S Sc O O Sc S Sc O", "substrate_atoms": 48, "positions_from_the_learned_potential_A": [[-3.1, -3.63, 7.09], [-1.61, -2.77, 8.56], [-3.19, -5.53, 8.48], [-0.02, -1.85, 9.49], [-3.18, -1.83, 9.62], [-3.23, -3.71, 10.58], [-1.58, -0.91, 10.57], [-1.6, -0.92, 12.63], [-3.2, -3.69, 12.63], [-1.6, -0.92, 14.7], [-3.2, -3.69, 14.7], [0.0, -0.0, 15.73], [-1.6, -2.77, 15.73], [-3.2, -1.85, 16.76], [0.0, -1.85, 16.76], [0.0, -1.85, 18.83], [-3.2, -1.85, 18.83], [0.04, -1.82, 20.86], [-3.22, -1.83, 20.88], [-3.22, -3.7, 21.92], [-1.59, -0.91, 21.83], [-1.59, -2.77, 22.82], [1.59, -2.81, 22.95], [-1.14, -2.57, 24.74], [-4.7, -0.86, 7.09], [-3.21, -0.0, 8.56], [-4.79, -2.76, 8.48], [1.58, -4.62, 9.49], [-1.58, -4.6, 9.62], [-4.83, -0.94, 10.58], [0.02, -3.68, 10.57], [0.0, -3.69, 12.63], [-4.8, -0.92, 12.63], [-0.0, -3.69, 14.7], [-4.8, -0.92, 14.7], [1.6, -2.77, 15.73], [-3.2, -0.0, 15.73], [-1.6, -4.62, 16.76], [1.6, -4.62, 16.76], [1.6, -4.62, 18.83], [-1.6, -4.62, 18.83], [1.62, -4.61, 20.84], [-1.6, -4.65, 20.88], [-4.8, -0.92, 22.07], [0.02, -3.69, 21.83], [0.07, -5.51, 22.94], [3.15, -5.53, 22.94], [1.44, -4.77, 24.53], [2.21, -4.38, 43.31], [0.08, -0.69, 42.8], [-2.05, -0.69, 41.04], [0.08, -0.69, 39.29], [2.21, -4.38, 38.81], [0.08, -0.69, 37.23], [2.22, -4.38, 36.74], [-2.05, -0.69, 34.99], [2.22, -4.38, 33.23], [0.08, -0.69, 32.75], [2.22, -4.39, 31.15], [0.08, -0.69, 30.71], [-2.06, -0.68, 28.91], [0.13, -0.64, 27.2], [2.19, -4.38, 26.6], [-4.19, -0.69, 43.31], [-3.12, -2.54, 42.8], [1.15, -2.54, 41.04], [-3.12, -2.54, 39.29], [-4.18, -0.69, 38.81], [-3.12, -2.54, 37.23], [-4.18, -0.69, 36.74], [1.15, -2.54, 34.99], [-4.18, -0.69, 33.23], [-3.12, -2.54, 32.75], [-4.18, -0.68, 31.15], [-3.12, -2.54, 30.7], [1.16, -2.55, 28.92], [-3.22, -2.48, 27.18], [-4.2, -0.7, 26.69], [-0.99, -2.54, 43.31], [0.08, -4.38, 42.8], [-2.05, -4.39, 41.04], [0.08, -4.39, 39.29], [-0.98, -2.54, 38.81], [0.08, -4.38, 37.23], [-0.98, -2.54, 36.74], [-2.05, -4.38, 34.99], [-0.98, -2.54, 33.23], [0.08, -4.38, 32.75], [-0.98, -2.53, 31.15], [0.08, -4.39, 30.7], [-2.07, -4.37, 28.9], [0.08, -4.43, 27.2], [-0.92, -2.5, 26.75]], "relaxed_positions_A": [[-3.1, -3.63, 7.09], [-1.61, -2.77, 8.56], [-3.19, -5.53, 8.48], [-0.02, -1.85, 9.49], [-3.18, -1.83, 9.62], [-3.23, -3.71, 10.58], [-1.58, -0.91, 10.57], [-1.6, -0.92, 12.63], [-3.2, -3.69, 12.63], [-1.6, -0.92, 14.7], [-3.2, -3.69, 14.7], [0.0, 0.0, 15.73], [-1.6, -2.77, 15.73], [-3.2, -1.85, 16.76], [0.0, -1.85, 16.76], [0.0, -1.85, 18.83], [-3.2, -1.85, 18.83], [0.02, -1.83, 20.9], [-3.26, -1.84, 20.91], [-3.25, -3.71, 21.92], [-1.62, -0.92, 21.82], [-1.62, -2.77, 22.85], [1.54, -2.83, 22.99], [-1.13, -2.58, 24.74], [-4.7, -0.86, 7.09], [-3.21, -0.0, 8.56], [-4.79, -2.76, 8.48], [1.58, -4.62, 9.49], [-1.58, -4.6, 9.62], [-4.83, -0.94, 10.58], [0.02, -3.68, 10.57], [0.0, -3.69, 12.63], [-4.8, -0.92, 12.63], [0.0, -3.69, 14.7], [-4.8, -0.92, 14.7], [1.6, -2.77, 15.73], [-3.2, 0.0, 15.73], [-1.6, -4.62, 16.76], [1.6, -4.62, 16.76], [1.6, -4.62, 18.83], [-1.6, -4.62, 18.83], [1.59, -4.62, 20.86], [-1.63, -4.67, 20.92], [-4.83, -0.94, 22.11], [-0.01, -3.7, 21.82], [0.05, -5.51, 23.0], [3.11, -5.54, 23.0], [1.43, -4.79, 24.52], [2.24, -4.37, 43.23], [0.1, -0.67, 42.71], [-2.03, -0.68, 40.96], [0.11, -0.68, 39.21], [2.24, -4.37, 38.73], [0.11, -0.68, 37.15], [2.24, -4.37, 36.66], [-2.02, -0.68, 34.91], [2.24, -4.37, 33.15], [0.11, -0.68, 32.67], [2.24, -4.37, 31.09], [0.11, -0.67, 30.61], [-2.02, -0.66, 28.84], [0.18, -0.63, 27.1], [2.26, -4.35, 26.56], [-4.16, -0.67, 43.23], [-3.1, -2.52, 42.71], [1.17, -2.53, 40.96], [-3.09, -2.53, 39.21], [-4.16, -0.68, 38.73], [-3.09, -2.52, 37.15], [-4.16, -0.68, 36.66], [1.17, -2.52, 34.91], [-4.16, -0.67, 33.15], [-3.09, -2.52, 32.67], [-4.16, -0.67, 31.09], [-3.09, -2.52, 30.61], [1.2, -2.53, 28.87], [-3.15, -2.47, 27.09], [-4.18, -0.7, 26.63], [-0.96, -2.52, 43.23], [0.1, -4.37, 42.71], [-2.03, -4.37, 40.96], [0.11, -4.37, 39.21], [-0.96, -2.52, 38.73], [0.11, -4.37, 37.15], [-0.96, -2.52, 36.66], [-2.02, -4.37, 34.91], [-0.96, -2.52, 33.15], [0.11, -4.37, 32.67], [-0.96, -2.52, 31.08], [0.11, -4.37, 30.61], [-2.03, -4.37, 28.85], [0.13, -4.42, 27.08], [-0.87, -2.49, 26.74]], "largest_force_eV_per_A": 0.046}, "notes_on_the_results": {"warnings": ["Alone, the slab of AgScO₂ has states deep in its gap, as a face that isn't fully reconstructed does. Its bare levels, the dipole and the work may therefore be far from a real surface's.", "In the slab of Sc₂O₂S, the elements' potentials have shifted from the bulk's by amounts that differ by 0.33 eV, and their mean places its edges.", "The interface has rearranged, moving an atom of Ag in AgScO₂ by 1.7 Å. The work includes that, and another search could end elsewhere."]}, "run_times": ["structure search with the learned potential PET-MAD and D3 (93 atoms): 183 s on 16 vCPUs (AMD EPYC).", "r²SCAN+rVV10 potentials and edges of a bulk crystal in our DFT code, 2 runs (4 to 10 atoms): 5 to 7 s each on 16 vCPUs (AMD EPYC, Intel Xeon).", "HSE06 band edges of a bulk crystal in our DFT code, 2 runs (4 to 10 atoms): 9 to 10 s each on 16 vCPUs (AMD EPYC).", "r²SCAN+rVV10 relaxation of a slab in our DFT code, 3 runs (45 to 93 atoms): 30 to 308 s each on 16 vCPUs (AMD EPYC, Intel Xeon).", "r²SCAN+rVV10 single point of a slab in our DFT code, 3 runs (45 to 93 atoms): 21 to 127 s each on 16 vCPUs (AMD EPYC)."]}